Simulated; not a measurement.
{"series": "Ordered monolayers: R–SO₃H → RSO₃* + ½ H₂; bare Ag(111); 4.63 molecules per nm²", "what_changes": "the tail", "about": "These values are gathered from the members' own records, and the series may have further members that aren't given here. A pair of members is compared in the methods that have both. The methods disagree on it if two put it in opposite orders, each by more than any stated margin, and it's otherwise too close to tell if one is within that margin. Signs are counted likewise. A percentage is null where the mean size is within the margin. Agreement between methods doesn't show that they're right.", "quantities": [{"quantity": "the energy of the equation, per molecule, in eV", "methods_and_checks": ["Plane-wave PAW DFT in VASP 6.6.1, at 0 K with no vibrations. rev-vdW-DF2 relaxed the structures, and r²SCAN+rVV10, optB88-vdW and BEEF-vdW are single points on those. These calculations missed our marks against measured monolayers, as their changes of work function are off by 69 to 87%, mostly too negative, and their energies are unchecked. A second, harder search of 55 random layers found a packing over 0.1 eV lower for 3 of them, by up to 0.3 eV (16%). It moved their changes of work function, which depend strongly on the packing, by about 0.14 eV (12%) on average, and by up to 1.6 eV."], "members": [{"member": "R = butyl", "rev-vdW-DF2": -1.05, "r²SCAN+rVV10": -1.39, "optB88-vdW": -1.34, "BEEF-vdW": -0.73}, {"member": "R = phenyl", "rev-vdW-DF2": -1.2, "r²SCAN+rVV10": -1.53, "optB88-vdW": -1.49, "BEEF-vdW": -0.83}, {"member": "R = octyl", "rev-vdW-DF2": -1.39, "r²SCAN+rVV10": -1.74, "optB88-vdW": -1.83, "BEEF-vdW": -0.99}, {"member": "R = dodecyl", "rev-vdW-DF2": -1.73, "r²SCAN+rVV10": -2.08, "optB88-vdW": -2.3, "BEEF-vdW": -1.23}, {"member": "R = octadecyl", "rev-vdW-DF2": -2.25, "r²SCAN+rVV10": -2.61, "optB88-vdW": -3.04, "BEEF-vdW": -1.6}], "agreement": {"margin": 0.1, "all methods": {"on_each_member's_sign": {"agree": 5, "disagree": 0}, "on_each_pair's_order": {"agree": 9, "disagree": 0, "too_close_to_tell": 1}}, "r²SCAN+rVV10 against rev-vdW-DF2": {"on_each_member's_sign": {"agree": 5, "disagree": 0}, "on_each_pair's_order": {"agree": 10, "disagree": 0}, "mean_difference": -0.346, "mean_absolute_difference_as_percent_of_the_mean_size": 22.7, "mean_absolute_difference_in_changes_between_members_as_percent_of_their_mean_size": 2.4}, "optB88-vdW against rev-vdW-DF2": {"on_each_member's_sign": {"agree": 5, "disagree": 0}, "on_each_pair's_order": {"agree": 10, "disagree": 0}, "mean_difference": -0.476, "mean_absolute_difference_as_percent_of_the_mean_size": 31.2, "mean_absolute_difference_in_changes_between_members_as_percent_of_their_mean_size": 43.7}, "BEEF-vdW against rev-vdW-DF2": {"on_each_member's_sign": {"agree": 5, "disagree": 0}, "on_each_pair's_order": {"agree": 9, "disagree": 0, "too_close_to_tell": 1}, "mean_difference": 0.448, "mean_absolute_difference_as_percent_of_the_mean_size": 29.4, "mean_absolute_difference_in_changes_between_members_as_percent_of_their_mean_size": 27.0}}}, {"quantity": "the change of work function, in eV", "methods_and_checks": ["Plane-wave PAW DFT in VASP 6.6.1, at 0 K with no vibrations. rev-vdW-DF2 relaxed the structures, and r²SCAN+rVV10, optB88-vdW and BEEF-vdW are single points on those. These calculations missed our marks against measured monolayers, as their changes of work function are off by 69 to 87%, mostly too negative, and their energies are unchecked. A second, harder search of 55 random layers found a packing over 0.1 eV lower for 3 of them, by up to 0.3 eV (16%). It moved their changes of work function, which depend strongly on the packing, by about 0.14 eV (12%) on average, and by up to 1.6 eV."], "members": [{"member": "R = butyl", "rev-vdW-DF2": -1.16, "r²SCAN+rVV10": -1.09, "optB88-vdW": -1.13, "BEEF-vdW": -0.9}, {"member": "R = phenyl", "rev-vdW-DF2": -1.12, "r²SCAN+rVV10": -1.05, "optB88-vdW": -1.09, "BEEF-vdW": -0.88}, {"member": "R = octyl", "rev-vdW-DF2": -1.07, "r²SCAN+rVV10": -1.0, "optB88-vdW": -1.08, "BEEF-vdW": -0.82}, {"member": "R = dodecyl", "rev-vdW-DF2": -1.12, "r²SCAN+rVV10": -1.05, "optB88-vdW": -1.12, "BEEF-vdW": -0.87}, {"member": "R = octadecyl", "rev-vdW-DF2": -1.1, "r²SCAN+rVV10": -1.03, "optB88-vdW": -1.07, "BEEF-vdW": -0.84}], "agreement": {"margin": 0.3, "all methods": {"on_each_member's_sign": {"agree": 5, "disagree": 0}, "on_each_pair's_order": {"agree": 0, "disagree": 0, "too_close_to_tell": 10}}, "r²SCAN+rVV10 against rev-vdW-DF2": {"on_each_member's_sign": {"agree": 5, "disagree": 0}, "on_each_pair's_order": {"agree": 0, "disagree": 0, "too_close_to_tell": 10}, "mean_difference": 0.07, "mean_absolute_difference_as_percent_of_the_mean_size": 6.3, "mean_absolute_difference_in_changes_between_members_as_percent_of_their_mean_size": null}, "optB88-vdW against rev-vdW-DF2": {"on_each_member's_sign": {"agree": 5, "disagree": 0}, "on_each_pair's_order": {"agree": 0, "disagree": 0, "too_close_to_tell": 10}, "mean_difference": 0.016, "mean_absolute_difference_as_percent_of_the_mean_size": 1.8, "mean_absolute_difference_in_changes_between_members_as_percent_of_their_mean_size": null}, "BEEF-vdW against rev-vdW-DF2": {"on_each_member's_sign": {"agree": 5, "disagree": 0}, "on_each_pair's_order": {"agree": 0, "disagree": 0, "too_close_to_tell": 10}, "mean_difference": 0.252, "mean_absolute_difference_as_percent_of_the_mean_size": 22.6, "mean_absolute_difference_in_changes_between_members_as_percent_of_their_mean_size": null}}}]}